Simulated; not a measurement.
{"series": "Selective deposition: MoCl₅ [molybdenum pentachloride] on a layer of each inhibitor on amorphous SiO₂ with 4.1 OH per nm²", "what_changes": "the inhibitor", "about": "These values are gathered from the members' own records, and the series may have further members that aren't given here. A pair of members is compared in the methods that have both. The methods disagree on it if two put it in opposite orders, each by more than any stated margin, and it's otherwise too close to tell if one is within that margin. Signs are counted likewise. A percentage is null where the mean size is within the margin. Agreement between methods doesn't show that they're right.", "quantities": [{"quantity": "the whole precursor's adsorption energy on the full layer, in eV", "methods_and_checks": ["Plane-wave PAW DFT on slabs in the DFT code. Learned potentials proposed the structures, r²SCAN+rVV10 converged them, and any other method is a single point on those. Energies have no zero-point terms. Each member has the fastest of its searched reactions, by transition-state theory at 250 °C and 10 Pa, so the sort can change along the series. A product can fall back until its by-product leaves, or until a further step uses it up, which is assumed to take a second. An H atom that splits off an arriving molecule on a metal is assumed not to return. The layer is one packing in a small periodic cell, on an ideal slab, and a missing molecule repeats in every cell. A real layer has a range of gaps, and boundaries and dirt, and can spread aside to make room. A co-reactant can also change it, as by hydrolysing a silane's remaining ligands. So these numbers don't say whether a real film grows. No barrier in a layer has been checked against a measurement. Forty cases on layers were searched again, from another seed and with twice the effort. In r²SCAN+rVV10, 76 bound states moved by 0.06 eV on average (5% of the binding), and three were lower by 0.2 to 0.9 eV. 126 reactions' tops moved by 0.15 eV (13% of their mean distance from the gas's level): 12 were lower by 0.2 to 1.3 eV, and 14 higher by 0.2 to 1.0. So the fastest rate at 250 °C moved over a hundredfold on 17 of 75 faces. Both searches share their potentials and their rules for sites, and can miss the same path. These are calculated steps on ideal slabs, and no forecast of whether or where a film grows, even where the methods agree. A rule that we built on such steps called 22 of 50 published cases of selective deposition rightly (44%), where always saying “no selectivity” gets 25."], "members": [{"member": "APTES [(3-aminopropyl)triethoxysilane]", "r²SCAN+rVV10": -0.66, "rev-vdW-DF2": -0.62, "optB88-vdW": -0.87, "HSE06-D3(BJ)": -0.81}, {"member": "AcOH [acetic acid]", "r²SCAN+rVV10": -1.18, "rev-vdW-DF2": -0.99, "optB88-vdW": -1.22, "HSE06-D3(BJ)": -1.16}, {"member": "BuPO₃H₂ [butylphosphonic acid]", "r²SCAN+rVV10": -0.8, "rev-vdW-DF2": -0.63, "optB88-vdW": -0.97, "HSE06-D3(BJ)": -0.9}, {"member": "CF₃COOH [trifluoroacetic acid]", "r²SCAN+rVV10": -0.68, "rev-vdW-DF2": -0.48, "optB88-vdW": -0.75, "HSE06-D3(BJ)": -0.56}, {"member": "EtOH [ethanol]", "r²SCAN+rVV10": -0.63, "rev-vdW-DF2": -0.55, "optB88-vdW": -0.85, "HSE06-D3(BJ)": -0.81}, {"member": "HBpin [pinacolborane]", "r²SCAN+rVV10": -0.62, "rev-vdW-DF2": -0.59, "optB88-vdW": -0.86, "HSE06-D3(BJ)": -0.75}, {"member": "HCOOH [formic acid]", "r²SCAN+rVV10": -0.96, "rev-vdW-DF2": -0.81, "optB88-vdW": -1.03, "HSE06-D3(BJ)": -0.96}, {"member": "Hthd [2,2,6,6-tetramethyl-3,5-heptanedione (enol)]", "r²SCAN+rVV10": -0.66, "rev-vdW-DF2": -0.58, "optB88-vdW": -0.87, "HSE06-D3(BJ)": -0.81}, {"member": "IMe [1,3-dimethylimidazol-2-ylidene]", "r²SCAN+rVV10": -2.2, "rev-vdW-DF2": -1.89, "optB88-vdW": -2.14, "HSE06-D3(BJ)": -2.28}, {"member": "IiPr [1,3-diisopropylimidazol-2-ylidene]", "r²SCAN+rVV10": -2.3, "rev-vdW-DF2": -1.94, "optB88-vdW": -2.21, "HSE06-D3(BJ)": -2.32}, {"member": "OctPO₃H₂ [octylphosphonic acid]", "r²SCAN+rVV10": -0.56, "rev-vdW-DF2": -0.5, "optB88-vdW": -0.74, "HSE06-D3(BJ)": -0.64}, {"member": "PhCOOH [benzoic acid]", "r²SCAN+rVV10": -0.72, "rev-vdW-DF2": -0.64, "optB88-vdW": -0.88, "HSE06-D3(BJ)": -0.84}, {"member": "PhPO₃H₂ [phenylphosphonic acid]", "r²SCAN+rVV10": -0.63, "rev-vdW-DF2": -0.54, "optB88-vdW": -0.8, "HSE06-D3(BJ)": -0.76}, {"member": "Si(nBu)(OH)₃ [butyltrihydroxysilane]", "r²SCAN+rVV10": -1.09, "rev-vdW-DF2": -0.92, "optB88-vdW": -1.23, "HSE06-D3(BJ)": -1.14}, {"member": "Si(nPr)(OMe)₃ [trimethoxy(propyl)silane]", "r²SCAN+rVV10": -0.54, "rev-vdW-DF2": -0.48, "optB88-vdW": -0.68, "HSE06-D3(BJ)": -0.62}, {"member": "SiMe(NMe₂)₃ [tris(dimethylamino)(methyl)silane]", "note": "It's held by a transfer of charge, with no bond, and so this depends on its coverage.", "r²SCAN+rVV10": -0.86, "rev-vdW-DF2": -0.71, "optB88-vdW": -0.98, "HSE06-D3(BJ)": -0.73}, {"member": "SiMe₂(C₂H₄CF₃)(NMe₂) [(dimethylamino)dimethyl(3,3,3-trifluoropropyl)silane]", "r²SCAN+rVV10": -0.63, "rev-vdW-DF2": -0.5, "optB88-vdW": -0.81, "HSE06-D3(BJ)": -0.69}, {"member": "SiMe₂(NMe₂)₂ [bis(dimethylamino)dimethylsilane]", "r²SCAN+rVV10": -0.99, "rev-vdW-DF2": -0.85, "optB88-vdW": -1.03, "HSE06-D3(BJ)": -0.94}, {"member": "SiMe₂(nBu)(NMe₂) [butyl(dimethylamino)dimethylsilane]", "r²SCAN+rVV10": -0.67, "rev-vdW-DF2": -0.61, "optB88-vdW": -0.88, "HSE06-D3(BJ)": -0.83}, {"member": "SiMe₂(nOct)(NMe₂) [(dimethylamino)dimethyl(octyl)silane]", "r²SCAN+rVV10": -0.83, "rev-vdW-DF2": -0.8, "optB88-vdW": -1.14, "HSE06-D3(BJ)": -0.98}, {"member": "SiMe₂(tBu)(NMe₂) [(tert-butyl)(dimethylamino)dimethylsilane]", "r²SCAN+rVV10": -0.71, "rev-vdW-DF2": -0.65, "optB88-vdW": -0.95, "HSE06-D3(BJ)": -0.86}, {"member": "SiMe₂Cl₂ [dichlorodimethylsilane]", "r²SCAN+rVV10": -0.52, "rev-vdW-DF2": -0.46, "optB88-vdW": -0.69, "HSE06-D3(BJ)": -0.65}, {"member": "SiMe₃(NMe₂) [(dimethylamino)trimethylsilane]", "r²SCAN+rVV10": -0.56, "rev-vdW-DF2": -0.51, "optB88-vdW": -0.76, "HSE06-D3(BJ)": -0.73}, {"member": "SiPh(OMe)₃ [trimethoxy(phenyl)silane]", "r²SCAN+rVV10": -0.68, "rev-vdW-DF2": -0.57, "optB88-vdW": -0.86, "HSE06-D3(BJ)": -0.81}, {"member": "benzotriazole", "r²SCAN+rVV10": -0.97, "rev-vdW-DF2": -0.78, "optB88-vdW": -1.05, "HSE06-D3(BJ)": -1.04}, {"member": "nPrCOOH [butanoic acid]", "r²SCAN+rVV10": -1.27, "rev-vdW-DF2": -1.1, "optB88-vdW": -1.43, "HSE06-D3(BJ)": -1.32}, {"member": "phenol", "r²SCAN+rVV10": -0.69, "rev-vdW-DF2": -0.61, "optB88-vdW": -0.88, "HSE06-D3(BJ)": -0.78}, {"member": "tBuCOOH [pivalic acid]", "r²SCAN+rVV10": -0.93, "rev-vdW-DF2": -0.76, "optB88-vdW": -1.11, "HSE06-D3(BJ)": -0.97}, {"member": "triazole [1,2,4-triazole]", "r²SCAN+rVV10": -1.51, "rev-vdW-DF2": -1.34, "optB88-vdW": -1.56, "HSE06-D3(BJ)": -1.52}]}, {"quantity": "the energy of the fastest reaction's top on the full layer, from the reactants, in eV", "methods_and_checks": ["Plane-wave PAW DFT on slabs in the DFT code. Learned potentials proposed the structures, r²SCAN+rVV10 converged them, and any other method is a single point on those. Energies have no zero-point terms. Each member has the fastest of its searched reactions, by transition-state theory at 250 °C and 10 Pa, so the sort can change along the series. A product can fall back until its by-product leaves, or until a further step uses it up, which is assumed to take a second. An H atom that splits off an arriving molecule on a metal is assumed not to return. The layer is one packing in a small periodic cell, on an ideal slab, and a missing molecule repeats in every cell. A real layer has a range of gaps, and boundaries and dirt, and can spread aside to make room. A co-reactant can also change it, as by hydrolysing a silane's remaining ligands. So these numbers don't say whether a real film grows. No barrier in a layer has been checked against a measurement. Forty cases on layers were searched again, from another seed and with twice the effort. In r²SCAN+rVV10, 76 bound states moved by 0.06 eV on average (5% of the binding), and three were lower by 0.2 to 0.9 eV. 126 reactions' tops moved by 0.15 eV (13% of their mean distance from the gas's level): 12 were lower by 0.2 to 1.3 eV, and 14 higher by 0.2 to 1.0. So the fastest rate at 250 °C moved over a hundredfold on 17 of 75 faces. Both searches share their potentials and their rules for sites, and can miss the same path. These are calculated steps on ideal slabs, and no forecast of whether or where a film grows, even where the methods agree. A rule that we built on such steps called 22 of 50 published cases of selective deposition rightly (44%), where always saying “no selectivity” gets 25."], "members": [{"member": "APTES [(3-aminopropyl)triethoxysilane]", "note": "[C₇H₁₇NO₂Si]H* + MoCl₅ → [C₇H₁₇NO₂Si]MoCl₄* + HCl, where the inhibitor's group is in square brackets.", "r²SCAN+rVV10": -0.18, "rev-vdW-DF2": -0.11, "optB88-vdW": -0.29, "HSE06-D3(BJ)": -0.23}, {"member": "AcOH [acetic acid]", "note": "[C₂H₃O₂]* + MoCl₅ → Cl* + [C₂H₃O₂]MoCl₄, where the inhibitor's group is in square brackets. Its top is a constrained structure, and no saddle.", "r²SCAN+rVV10": 0.59, "rev-vdW-DF2": 0.78, "optB88-vdW": 0.45, "HSE06-D3(BJ)": 0.57}, {"member": "BuPO₃H₂ [butylphosphonic acid]", "note": "[C₄H₉O₃P]H* + MoCl₅ → [C₄H₉O₃P]MoCl₄* + HCl, where the inhibitor's group is in square brackets.", "r²SCAN+rVV10": 0.02, "rev-vdW-DF2": 0.13, "optB88-vdW": -0.21, "HSE06-D3(BJ)": -0.02}, {"member": "CF₃COOH [trifluoroacetic acid]", "note": "[C₂F₃O₂]* + MoCl₅ → Cl* + [C₂F₃O₂]MoCl₄, where the inhibitor's group is in square brackets.", "r²SCAN+rVV10": 1.18, "rev-vdW-DF2": 1.28, "optB88-vdW": 0.9, "HSE06-D3(BJ)": 1.35}, {"member": "EtOH [ethanol]", "note": "[C₂H₅O]* + MoCl₅ → Cl* + [C₂H₅O]MoCl₄, where the inhibitor's group is in square brackets.", "r²SCAN+rVV10": 0.41, "rev-vdW-DF2": 0.48, "optB88-vdW": 0.21, "HSE06-D3(BJ)": 0.35}, {"member": "HBpin [pinacolborane]", "note": "O–[C₆H₁₂BO₂]* + MoCl₅ → O–MoCl₄* + [C₆H₁₂BO₂]Cl, where the inhibitor's group is in square brackets.", "r²SCAN+rVV10": 1.46, "rev-vdW-DF2": 1.6, "optB88-vdW": 1.22, "HSE06-D3(BJ)": 1.49}, {"member": "HCOOH [formic acid]", "note": "[CHO₂]* + MoCl₅ → Cl* + [CHO₂]MoCl₄, where the inhibitor's group is in square brackets.", "r²SCAN+rVV10": 0.24, "rev-vdW-DF2": 0.33, "optB88-vdW": 0.07, "HSE06-D3(BJ)": 0.3}, {"member": "Hthd [2,2,6,6-tetramethyl-3,5-heptanedione (enol)]", "note": "O–H* + MoCl₅ → O–MoCl₄* + HCl.", "r²SCAN+rVV10": 0.42, "rev-vdW-DF2": 0.59, "optB88-vdW": 0.3, "HSE06-D3(BJ)": 0.38}, {"member": "IMe [1,3-dimethylimidazol-2-ylidene]", "note": "O–H* + MoCl₅ → O–MoCl₄* + HCl.", "r²SCAN+rVV10": -0.2, "rev-vdW-DF2": -0.12, "optB88-vdW": -0.34, "HSE06-D3(BJ)": -0.27}, {"member": "IiPr [1,3-diisopropylimidazol-2-ylidene]", "note": "O–H* + MoCl₅ → O–MoCl₄* + HCl.", "r²SCAN+rVV10": -0.39, "rev-vdW-DF2": -0.18, "optB88-vdW": -0.38, "HSE06-D3(BJ)": -0.34}, {"member": "OctPO₃H₂ [octylphosphonic acid]", "note": "[C₈H₁₇O₃P]H* + MoCl₅ → [C₈H₁₇O₃P]MoCl₄* + HCl, where the inhibitor's group is in square brackets. It rises to its products."}, {"member": "PhCOOH [benzoic acid]", "note": "[C₇H₅O₂]* + MoCl₅ → Cl* + [C₇H₅O₂]MoCl₄, where the inhibitor's group is in square brackets.", "r²SCAN+rVV10": 1.46, "rev-vdW-DF2": 1.55, "optB88-vdW": 1.23, "HSE06-D3(BJ)": 1.47}, {"member": "PhPO₃H₂ [phenylphosphonic acid]", "note": "[C₆H₅O₃P]H* + MoCl₅ → [C₆H₅O₃P]MoCl₄* + HCl, where the inhibitor's group is in square brackets. Its top is a constrained structure, and no saddle. Its products apart lie higher still.", "r²SCAN+rVV10": -0.03, "rev-vdW-DF2": 0.08, "optB88-vdW": -0.24, "HSE06-D3(BJ)": 0.08}, {"member": "Si(nBu)(OH)₃ [butyltrihydroxysilane]", "note": "[C₄H₁₀O₂Si]H* + MoCl₅ → [C₄H₁₀O₂Si]MoCl₄* + HCl, where the inhibitor's group is in square brackets.", "r²SCAN+rVV10": -0.11, "rev-vdW-DF2": 0.04, "optB88-vdW": -0.28, "HSE06-D3(BJ)": -0.07}, {"member": "Si(nPr)(OMe)₃ [trimethoxy(propyl)silane]", "note": "O–[C₅H₁₃O₂Si]* + MoCl₅ → O–MoCl₄* + [C₅H₁₃O₂Si]Cl, where the inhibitor's group is in square brackets. Somewhere on its path other bonds changed too, or an inhibitor was pushed up.", "r²SCAN+rVV10": 1.76, "rev-vdW-DF2": 1.9, "optB88-vdW": 1.65, "HSE06-D3(BJ)": 1.91}, {"member": "SiMe(NMe₂)₃ [tris(dimethylamino)(methyl)silane]", "note": "O–H* + MoCl₅ → O–MoCl₄* + HCl. Its top is a constrained structure, and no saddle.", "r²SCAN+rVV10": -0.16, "rev-vdW-DF2": 0.01, "optB88-vdW": -0.31, "HSE06-D3(BJ)": -0.11}, {"member": "SiMe₂(C₂H₄CF₃)(NMe₂) [(dimethylamino)dimethyl(3,3,3-trifluoropropyl)silane]", "note": "O–H* + MoCl₅ → O–MoCl₄* + HCl.", "r²SCAN+rVV10": 0.48, "rev-vdW-DF2": 0.7, "optB88-vdW": 0.38, "HSE06-D3(BJ)": 0.53}, {"member": "SiMe₂(NMe₂)₂ [bis(dimethylamino)dimethylsilane]", "note": "O–H* + MoCl₅ → O–MoCl₄* + HCl.", "r²SCAN+rVV10": 0.15, "rev-vdW-DF2": 0.4, "optB88-vdW": 0.13, "HSE06-D3(BJ)": 0.37}, {"member": "SiMe₂(nBu)(NMe₂) [butyl(dimethylamino)dimethylsilane]", "note": "O–H* + MoCl₅ → O–MoCl₄* + HCl. Its top is a constrained structure, and no saddle.", "r²SCAN+rVV10": 0.5, "rev-vdW-DF2": 0.65, "optB88-vdW": 0.4, "HSE06-D3(BJ)": 0.4}, {"member": "SiMe₂(nOct)(NMe₂) [(dimethylamino)dimethyl(octyl)silane]", "note": "O–[C₁₀H₂₃Si]* + MoCl₅ → O–MoCl₄* + [C₁₀H₂₃Si]Cl, where the inhibitor's group is in square brackets.", "r²SCAN+rVV10": 1.58, "rev-vdW-DF2": 1.76, "optB88-vdW": 1.6, "HSE06-D3(BJ)": 1.68}, {"member": "SiMe₂(tBu)(NMe₂) [(tert-butyl)(dimethylamino)dimethylsilane]", "note": "O–H* + MoCl₅ → O–MoCl₄* + HCl.", "r²SCAN+rVV10": 0.59, "rev-vdW-DF2": 0.84, "optB88-vdW": 0.53, "HSE06-D3(BJ)": 0.54}, {"member": "SiMe₂Cl₂ [dichlorodimethylsilane]", "note": "O–H* + MoCl₅ → O–MoCl₄* + HCl.", "r²SCAN+rVV10": 0.74, "rev-vdW-DF2": 0.89, "optB88-vdW": 0.61, "HSE06-D3(BJ)": 0.66}, {"member": "SiMe₃(NMe₂) [(dimethylamino)trimethylsilane]", "note": "O–[C₃H₉Si]* + MoCl₅ → O–MoCl₄* + [C₃H₉Si]Cl, where the inhibitor's group is in square brackets.", "r²SCAN+rVV10": 1.11, "rev-vdW-DF2": 1.22, "optB88-vdW": 0.86, "HSE06-D3(BJ)": 1.01}, {"member": "SiPh(OMe)₃ [trimethoxy(phenyl)silane]", "note": "O–H* + MoCl₅ → O–MoCl₄* + HCl.", "r²SCAN+rVV10": 0.1, "rev-vdW-DF2": 0.34, "optB88-vdW": 0.03, "HSE06-D3(BJ)": 0.14}, {"member": "benzotriazole", "note": "O–H* + MoCl₅ → O–MoCl₄* + HCl.", "r²SCAN+rVV10": -0.03, "rev-vdW-DF2": 0.13, "optB88-vdW": -0.13, "HSE06-D3(BJ)": 0.02}, {"member": "nPrCOOH [butanoic acid]", "note": "[C₄H₇O₂]* + MoCl₅ → Cl* + [C₄H₇O₂]MoCl₄, where the inhibitor's group is in square brackets.", "r²SCAN+rVV10": 0.63, "rev-vdW-DF2": 0.78, "optB88-vdW": 0.42, "HSE06-D3(BJ)": 0.73}, {"member": "phenol", "note": "[C₆H₅O]* + MoCl₅ → Cl* + [C₆H₅O]MoCl₄, where the inhibitor's group is in square brackets.", "r²SCAN+rVV10": 1.97, "rev-vdW-DF2": 2.13, "optB88-vdW": 1.88, "HSE06-D3(BJ)": 2.08}, {"member": "tBuCOOH [pivalic acid]", "note": "[C₅H₉O₂]* + MoCl₅ → Cl* + [C₅H₉O₂]MoCl₄, where the inhibitor's group is in square brackets.", "r²SCAN+rVV10": 0.12, "rev-vdW-DF2": 0.17, "optB88-vdW": -0.12, "HSE06-D3(BJ)": 0.1}, {"member": "triazole [1,2,4-triazole]", "note": "[C₂H₂N₃]* + MoCl₅ → Cl* + [C₂H₂N₃]MoCl₄, where the inhibitor's group is in square brackets.", "r²SCAN+rVV10": -0.18, "rev-vdW-DF2": -0.12, "optB88-vdW": -0.37, "HSE06-D3(BJ)": -0.27}]}, {"quantity": "the whole precursor's adsorption energy on the layer with one molecule missing, in eV", "methods_and_checks": ["Plane-wave PAW DFT on slabs in the DFT code. Learned potentials proposed the structures, r²SCAN+rVV10 converged them, and any other method is a single point on those. Energies have no zero-point terms. Each member has the fastest of its searched reactions, by transition-state theory at 250 °C and 10 Pa, so the sort can change along the series. A product can fall back until its by-product leaves, or until a further step uses it up, which is assumed to take a second. An H atom that splits off an arriving molecule on a metal is assumed not to return. The layer is one packing in a small periodic cell, on an ideal slab, and a missing molecule repeats in every cell. A real layer has a range of gaps, and boundaries and dirt, and can spread aside to make room. A co-reactant can also change it, as by hydrolysing a silane's remaining ligands. So these numbers don't say whether a real film grows. No barrier in a layer has been checked against a measurement. Forty cases on layers were searched again, from another seed and with twice the effort. In r²SCAN+rVV10, 76 bound states moved by 0.06 eV on average (5% of the binding), and three were lower by 0.2 to 0.9 eV. 126 reactions' tops moved by 0.15 eV (13% of their mean distance from the gas's level): 12 were lower by 0.2 to 1.3 eV, and 14 higher by 0.2 to 1.0. So the fastest rate at 250 °C moved over a hundredfold on 17 of 75 faces. Both searches share their potentials and their rules for sites, and can miss the same path. These are calculated steps on ideal slabs, and no forecast of whether or where a film grows, even where the methods agree. A rule that we built on such steps called 22 of 50 published cases of selective deposition rightly (44%), where always saying “no selectivity” gets 25."], "members": [{"member": "APTES [(3-aminopropyl)triethoxysilane]", "r²SCAN+rVV10": -1.48, "rev-vdW-DF2": -1.26, "optB88-vdW": -1.52, "HSE06-D3(BJ)": -1.51}, {"member": "AcOH [acetic acid]", "r²SCAN+rVV10": -1.14, "rev-vdW-DF2": -0.94, "optB88-vdW": -1.15, "HSE06-D3(BJ)": -1.1}, {"member": "BuPO₃H₂ [butylphosphonic acid]", "r²SCAN+rVV10": -1.66, "rev-vdW-DF2": -1.53, "optB88-vdW": -1.87, "HSE06-D3(BJ)": -1.83}, {"member": "CF₃COOH [trifluoroacetic acid]", "r²SCAN+rVV10": -0.73, "rev-vdW-DF2": -0.58, "optB88-vdW": -0.89, "HSE06-D3(BJ)": -0.78}, {"member": "EtOH [ethanol]", "r²SCAN+rVV10": -1.08, "rev-vdW-DF2": -0.94, "optB88-vdW": -1.16, "HSE06-D3(BJ)": -1.12}, {"member": "HBpin [pinacolborane]", "r²SCAN+rVV10": -0.75, "rev-vdW-DF2": -0.66, "optB88-vdW": -0.98, "HSE06-D3(BJ)": -0.89}, {"member": "HCOOH [formic acid]", "r²SCAN+rVV10": -0.98, "rev-vdW-DF2": -0.8, "optB88-vdW": -1.06, "HSE06-D3(BJ)": -1.01}, {"member": "Hthd [2,2,6,6-tetramethyl-3,5-heptanedione (enol)]", "r²SCAN+rVV10": -1.27, "rev-vdW-DF2": -1.09, "optB88-vdW": -1.35, "HSE06-D3(BJ)": -1.3}, {"member": "OctPO₃H₂ [octylphosphonic acid]", "r²SCAN+rVV10": -0.77, "rev-vdW-DF2": -0.76, "optB88-vdW": -0.92, "HSE06-D3(BJ)": -0.87}, {"member": "PhCOOH [benzoic acid]", "r²SCAN+rVV10": -1.31, "rev-vdW-DF2": -1.17, "optB88-vdW": -1.49, "HSE06-D3(BJ)": -1.42}, {"member": "PhPO₃H₂ [phenylphosphonic acid]", "r²SCAN+rVV10": -1.8, "rev-vdW-DF2": -1.55, "optB88-vdW": -1.89, "HSE06-D3(BJ)": -1.92}, {"member": "Si(nBu)(OH)₃ [butyltrihydroxysilane]", "r²SCAN+rVV10": -1.4, "rev-vdW-DF2": -1.21, "optB88-vdW": -1.54, "HSE06-D3(BJ)": -1.45}, {"member": "Si(nPr)(OMe)₃ [trimethoxy(propyl)silane]", "r²SCAN+rVV10": -1.16, "rev-vdW-DF2": -0.99, "optB88-vdW": -1.34, "HSE06-D3(BJ)": -1.22}, {"member": "SiMe(NMe₂)₃ [tris(dimethylamino)(methyl)silane]", "r²SCAN+rVV10": -1.32, "rev-vdW-DF2": -1.12, "optB88-vdW": -1.46, "HSE06-D3(BJ)": -1.32}, {"member": "SiMe₂(C₂H₄CF₃)(NMe₂) [(dimethylamino)dimethyl(3,3,3-trifluoropropyl)silane]", "r²SCAN+rVV10": -0.89, "rev-vdW-DF2": -0.71, "optB88-vdW": -1.04, "HSE06-D3(BJ)": -0.96}, {"member": "SiMe₂(NMe₂)₂ [bis(dimethylamino)dimethylsilane]", "note": "The full layer's own pose binds less well without the missing molecule.", "r²SCAN+rVV10": -0.81, "rev-vdW-DF2": -0.68, "optB88-vdW": -0.85, "HSE06-D3(BJ)": -0.83}, {"member": "SiMe₂(nBu)(NMe₂) [butyl(dimethylamino)dimethylsilane]", "r²SCAN+rVV10": -0.68, "rev-vdW-DF2": -0.63, "optB88-vdW": -0.91, "HSE06-D3(BJ)": -0.87}, {"member": "SiMe₂(nOct)(NMe₂) [(dimethylamino)dimethyl(octyl)silane]", "note": "The full layer's own pose binds less well without the missing molecule.", "r²SCAN+rVV10": -0.67, "rev-vdW-DF2": -0.61, "optB88-vdW": -0.89, "HSE06-D3(BJ)": -0.75}, {"member": "SiMe₂(tBu)(NMe₂) [(tert-butyl)(dimethylamino)dimethylsilane]", "r²SCAN+rVV10": -0.78, "rev-vdW-DF2": -0.6, "optB88-vdW": -0.93, "HSE06-D3(BJ)": -0.87}, {"member": "SiMe₂Cl₂ [dichlorodimethylsilane]", "r²SCAN+rVV10": -0.67, "rev-vdW-DF2": -0.58, "optB88-vdW": -0.86, "HSE06-D3(BJ)": -0.85}, {"member": "SiMe₃(NMe₂) [(dimethylamino)trimethylsilane]", "r²SCAN+rVV10": -0.66, "rev-vdW-DF2": -0.58, "optB88-vdW": -0.86, "HSE06-D3(BJ)": -0.81}, {"member": "SiPh(OMe)₃ [trimethoxy(phenyl)silane]", "r²SCAN+rVV10": -1.19, "rev-vdW-DF2": -1.0, "optB88-vdW": -1.34, "HSE06-D3(BJ)": -1.34}, {"member": "benzotriazole", "r²SCAN+rVV10": -0.99, "rev-vdW-DF2": -0.84, "optB88-vdW": -1.09, "HSE06-D3(BJ)": -1.01}, {"member": "nPrCOOH [butanoic acid]", "r²SCAN+rVV10": -1.18, "rev-vdW-DF2": -1.03, "optB88-vdW": -1.33, "HSE06-D3(BJ)": -1.2}, {"member": "phenol", "r²SCAN+rVV10": -0.73, "rev-vdW-DF2": -0.61, "optB88-vdW": -0.88, "HSE06-D3(BJ)": -0.81}, {"member": "tBuCOOH [pivalic acid]", "r²SCAN+rVV10": -1.04, "rev-vdW-DF2": -0.87, "optB88-vdW": -1.19, "HSE06-D3(BJ)": -1.12}, {"member": "triazole [1,2,4-triazole]", "r²SCAN+rVV10": -1.55, "rev-vdW-DF2": -1.43, "optB88-vdW": -1.63, "HSE06-D3(BJ)": -1.62}]}, {"quantity": "the energy of the fastest reaction's top on the layer with one molecule missing, from the reactants, in eV", "methods_and_checks": ["Plane-wave PAW DFT on slabs in the DFT code. Learned potentials proposed the structures, r²SCAN+rVV10 converged them, and any other method is a single point on those. Energies have no zero-point terms. Each member has the fastest of its searched reactions, by transition-state theory at 250 °C and 10 Pa, so the sort can change along the series. A product can fall back until its by-product leaves, or until a further step uses it up, which is assumed to take a second. An H atom that splits off an arriving molecule on a metal is assumed not to return. The layer is one packing in a small periodic cell, on an ideal slab, and a missing molecule repeats in every cell. A real layer has a range of gaps, and boundaries and dirt, and can spread aside to make room. A co-reactant can also change it, as by hydrolysing a silane's remaining ligands. So these numbers don't say whether a real film grows. No barrier in a layer has been checked against a measurement. Forty cases on layers were searched again, from another seed and with twice the effort. In r²SCAN+rVV10, 76 bound states moved by 0.06 eV on average (5% of the binding), and three were lower by 0.2 to 0.9 eV. 126 reactions' tops moved by 0.15 eV (13% of their mean distance from the gas's level): 12 were lower by 0.2 to 1.3 eV, and 14 higher by 0.2 to 1.0. So the fastest rate at 250 °C moved over a hundredfold on 17 of 75 faces. Both searches share their potentials and their rules for sites, and can miss the same path. These are calculated steps on ideal slabs, and no forecast of whether or where a film grows, even where the methods agree. A rule that we built on such steps called 22 of 50 published cases of selective deposition rightly (44%), where always saying “no selectivity” gets 25."], "members": [{"member": "APTES [(3-aminopropyl)triethoxysilane]", "note": "O–H* + MoCl₅ → O–MoCl₄* + HCl.", "r²SCAN+rVV10": -0.37, "rev-vdW-DF2": -0.23, "optB88-vdW": -0.48, "HSE06-D3(BJ)": -0.45}, {"member": "AcOH [acetic acid]", "note": "O–H* + MoCl₅ → O–MoCl₄* + HCl.", "r²SCAN+rVV10": 0.19, "rev-vdW-DF2": 0.27, "optB88-vdW": 0.01, "HSE06-D3(BJ)": 0.13}, {"member": "BuPO₃H₂ [butylphosphonic acid]", "note": "[C₄H₉O₃P]H* + MoCl₅ → [C₄H₉O₃P]MoCl₄* + HCl, where the inhibitor's group is in square brackets. It rises to its products."}, {"member": "CF₃COOH [trifluoroacetic acid]", "note": "O–H* + MoCl₅ → O–MoCl₄* + HCl.", "r²SCAN+rVV10": 0.34, "rev-vdW-DF2": 0.53, "optB88-vdW": 0.19, "HSE06-D3(BJ)": 0.4}, {"member": "EtOH [ethanol]", "note": "O–H* + MoCl₅ → O–MoCl₄* + HCl. Its top is a constrained structure, and no saddle.", "r²SCAN+rVV10": -0.36, "rev-vdW-DF2": -0.25, "optB88-vdW": -0.46, "HSE06-D3(BJ)": -0.39}, {"member": "HBpin [pinacolborane]", "note": "O–H* + MoCl₅ → O–MoCl₄* + HCl.", "r²SCAN+rVV10": 0.29, "rev-vdW-DF2": 0.43, "optB88-vdW": 0.17, "HSE06-D3(BJ)": 0.29}, {"member": "HCOOH [formic acid]", "note": "[CHO₂]* + MoCl₅ → Cl* + [CHO₂]MoCl₄, where the inhibitor's group is in square brackets.", "r²SCAN+rVV10": 0.19, "rev-vdW-DF2": 0.25, "optB88-vdW": 0.02, "HSE06-D3(BJ)": 0.23}, {"member": "Hthd [2,2,6,6-tetramethyl-3,5-heptanedione (enol)]", "note": "O–H* + MoCl₅ → O–MoCl₄* + HCl. Its top is a constrained structure, and no saddle. Its products apart lie higher still.", "r²SCAN+rVV10": -0.75, "rev-vdW-DF2": -0.63, "optB88-vdW": -0.88, "HSE06-D3(BJ)": -0.74}, {"member": "OctPO₃H₂ [octylphosphonic acid]", "note": "O–H* + MoCl₅ → O–MoCl₄* + HCl. Somewhere on its path other bonds changed too, or an inhibitor was pushed up.", "r²SCAN+rVV10": 0.35, "rev-vdW-DF2": 0.61, "optB88-vdW": 0.32, "HSE06-D3(BJ)": 0.47}, {"member": "PhCOOH [benzoic acid]", "note": "O–H* + MoCl₅ → O–MoCl₄* + HCl.", "r²SCAN+rVV10": 0.35, "rev-vdW-DF2": 0.5, "optB88-vdW": 0.27, "HSE06-D3(BJ)": 0.36}, {"member": "PhPO₃H₂ [phenylphosphonic acid]", "note": "[C₆H₅O₃P]H* + MoCl₅ → [C₆H₅O₃P]MoCl₄* + HCl, where the inhibitor's group is in square brackets. Its top is a constrained structure, and no saddle. Its products apart lie higher still.", "r²SCAN+rVV10": -0.38, "rev-vdW-DF2": -0.27, "optB88-vdW": -0.56, "HSE06-D3(BJ)": -0.33}, {"member": "Si(nBu)(OH)₃ [butyltrihydroxysilane]", "note": "[C₄H₁₀O₂Si]H* + MoCl₅ → [C₄H₁₀O₂Si]MoCl₄* + HCl, where the inhibitor's group is in square brackets.", "r²SCAN+rVV10": -0.24, "rev-vdW-DF2": -0.1, "optB88-vdW": -0.4, "HSE06-D3(BJ)": -0.27}, {"member": "Si(nPr)(OMe)₃ [trimethoxy(propyl)silane]", "note": "O–H* + MoCl₅ → O–MoCl₄* + HCl.", "r²SCAN+rVV10": -0.13, "rev-vdW-DF2": 0.07, "optB88-vdW": -0.31, "HSE06-D3(BJ)": -0.16}, {"member": "SiMe(NMe₂)₃ [tris(dimethylamino)(methyl)silane]", "note": "O–H* + MoCl₅ → O–MoCl₄* + HCl.", "r²SCAN+rVV10": -0.5, "rev-vdW-DF2": -0.4, "optB88-vdW": -0.73, "HSE06-D3(BJ)": -0.56}, {"member": "SiMe₂(C₂H₄CF₃)(NMe₂) [(dimethylamino)dimethyl(3,3,3-trifluoropropyl)silane]", "note": "O–H* + MoCl₅ → O–MoCl₄* + HCl.", "r²SCAN+rVV10": -0.05, "rev-vdW-DF2": 0.09, "optB88-vdW": -0.21, "HSE06-D3(BJ)": -0.09}, {"member": "SiMe₂(NMe₂)₂ [bis(dimethylamino)dimethylsilane]", "note": "O–H* + MoCl₅ → O–MoCl₄* + HCl.", "r²SCAN+rVV10": 0.01, "rev-vdW-DF2": 0.23, "optB88-vdW": -0.06, "HSE06-D3(BJ)": 0.06}, {"member": "SiMe₂(nBu)(NMe₂) [butyl(dimethylamino)dimethylsilane]", "note": "O–H* + MoCl₅ → O–MoCl₄* + HCl.", "r²SCAN+rVV10": -0.01, "rev-vdW-DF2": 0.09, "optB88-vdW": -0.17, "HSE06-D3(BJ)": -0.08}, {"member": "SiMe₂(nOct)(NMe₂) [(dimethylamino)dimethyl(octyl)silane]", "note": "O–H* + MoCl₅ → O–MoCl₄* + HCl.", "r²SCAN+rVV10": -0.07, "rev-vdW-DF2": 0.13, "optB88-vdW": -0.12, "HSE06-D3(BJ)": -0.11}, {"member": "SiMe₂(tBu)(NMe₂) [(tert-butyl)(dimethylamino)dimethylsilane]", "note": "O–H* + MoCl₅ → O–MoCl₄* + HCl.", "r²SCAN+rVV10": 0.12, "rev-vdW-DF2": 0.27, "optB88-vdW": -0.05, "HSE06-D3(BJ)": 0.06}, {"member": "SiMe₂Cl₂ [dichlorodimethylsilane]", "note": "O–H* + MoCl₅ → O–MoCl₄* + HCl.", "r²SCAN+rVV10": 0.25, "rev-vdW-DF2": 0.37, "optB88-vdW": 0.08, "HSE06-D3(BJ)": 0.16}, {"member": "SiMe₃(NMe₂) [(dimethylamino)trimethylsilane]", "note": "O–H* + MoCl₅ → O–MoCl₄* + HCl.", "r²SCAN+rVV10": 0.18, "rev-vdW-DF2": 0.41, "optB88-vdW": 0.12, "HSE06-D3(BJ)": 0.19}, {"member": "SiPh(OMe)₃ [trimethoxy(phenyl)silane]", "note": "O–H* + MoCl₅ → O–MoCl₄* + HCl.", "r²SCAN+rVV10": 0.04, "rev-vdW-DF2": 0.17, "optB88-vdW": -0.15, "HSE06-D3(BJ)": -0.03}, {"member": "benzotriazole", "note": "O–H* + MoCl₅ → O–MoCl₄* + HCl.", "r²SCAN+rVV10": -0.16, "rev-vdW-DF2": -0.09, "optB88-vdW": -0.3, "HSE06-D3(BJ)": -0.17}, {"member": "nPrCOOH [butanoic acid]", "note": "O–H* + MoCl₅ → O–MoCl₄* + HCl.", "r²SCAN+rVV10": -0.24, "rev-vdW-DF2": -0.08, "optB88-vdW": -0.38, "HSE06-D3(BJ)": -0.22}, {"member": "phenol", "note": "[C₆H₅O]* + MoCl₅ → Cl* + [C₆H₅O]MoCl₄, where the inhibitor's group is in square brackets.", "r²SCAN+rVV10": 0.73, "rev-vdW-DF2": 0.93, "optB88-vdW": 0.63, "HSE06-D3(BJ)": 0.86}, {"member": "tBuCOOH [pivalic acid]", "note": "O–H* + MoCl₅ → O–MoCl₄* + HCl.", "r²SCAN+rVV10": 0.05, "rev-vdW-DF2": 0.18, "optB88-vdW": -0.13, "HSE06-D3(BJ)": 0.01}]}]}